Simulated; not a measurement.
{"series": "Diffusion of H as an interstitial along interfaces of NiSi (MnP type)", "what_changes": "the liner or cap", "about": "These values are gathered from the members' own records, and the series may have further members that aren't given here. A pair of members is compared in the methods that have both. The methods disagree on it if two put it in opposite orders, each by more than any stated margin, and it's otherwise too close to tell if one is within that margin. Signs are counted likewise. A percentage is null where the mean size is within the margin. Agreement between methods doesn't show that they're right.", "quantities": [{"quantity": "migration barrier in the easiest direction, in eV", "methods_and_checks": [{"for": ["coincidence interface of Pnma NiSi(010) with Ta-terminated WC-type TaN(0001)"], "about": "r²SCAN forms and saddles in the DFT code, from a learned potential's search, with the other methods as single points on those structures, scaled to their own lattices. They're at 0 K, with one defect in a small periodic cell. Each migration barrier counts from the lowest state in its own cell, so an interface that binds the mover can have a higher one than the crystal and still carry more. A migration barrier leaves out the cost of forming the defect. Antisites weren't sought beside a guest, while one of the host's own defects stands for any small group that was found with that atom less or more. Guests weren't tried inside the liner or cap. This sort missed its lab check, of activation energies along wires' interfaces. Differences between liners or caps were off by 0.39 eV, or 128% of their measured size. Real liners and caps are often amorphous, and ours are crystals."}, {"for": ["coincidence interface of Pnma NiSi(010) with two sheets of graphene"], "about": "r²SCAN+rVV10 forms and saddles in the DFT code, from a learned potential's search, with the other methods as single points on those structures, scaled to their own lattices. They're at 0 K, with one defect in a small periodic cell. Each migration barrier counts from the lowest state in its own cell, so an interface that binds the mover can have a higher one than the crystal and still carry more. A migration barrier leaves out the cost of forming the defect. Antisites weren't sought beside a guest, while one of the host's own defects stands for any small group that was found with that atom less or more. Guests weren't tried inside the liner or cap. This sort missed its lab check, of activation energies along wires' interfaces. Differences between liners or caps were off by 0.39 eV, or 128% of their measured size. Real liners and caps are often amorphous, and ours are crystals."}], "members": [{"member": "coincidence interface of Pnma NiSi(010) with Ta-terminated WC-type TaN(0001)", "note": "The clean interface already has Si near a site of the crystal's Ni (1.1 Å from the plane). Sites here are named by their atoms in the clean cell. So a guest or vacancy in such an atom's place is really on the other sublattice, and its binding includes that antisite's removal, while the other element in its place restores the crystal's order.", "r²SCAN": 1.19, "PBEsol": 1.14, "RPBE": 1.09}, {"member": "coincidence interface of Pnma NiSi(010) with two sheets of graphene", "r²SCAN+rVV10": 0.79, "rev-vdW-DF2": 0.74, "RPBE+D4": 0.71}]}, {"quantity": "segregation energy of the lowest state, in eV (negative where it's bound)", "methods_and_checks": [{"for": ["coincidence interface of Pnma NiSi(010) with Ta-terminated WC-type TaN(0001)"], "about": "r²SCAN forms and saddles in the DFT code, from a learned potential's search, with the other methods as single points on those structures, scaled to their own lattices. They're at 0 K, with one defect in a small periodic cell. Each migration barrier counts from the lowest state in its own cell, so an interface that binds the mover can have a higher one than the crystal and still carry more. A migration barrier leaves out the cost of forming the defect. Antisites weren't sought beside a guest, while one of the host's own defects stands for any small group that was found with that atom less or more. Guests weren't tried inside the liner or cap. This sort missed its lab check, of activation energies along wires' interfaces. Differences between liners or caps were off by 0.39 eV, or 128% of their measured size. Real liners and caps are often amorphous, and ours are crystals."}, {"for": ["coincidence interface of Pnma NiSi(010) with two sheets of graphene"], "about": "r²SCAN+rVV10 forms and saddles in the DFT code, from a learned potential's search, with the other methods as single points on those structures, scaled to their own lattices. They're at 0 K, with one defect in a small periodic cell. Each migration barrier counts from the lowest state in its own cell, so an interface that binds the mover can have a higher one than the crystal and still carry more. A migration barrier leaves out the cost of forming the defect. Antisites weren't sought beside a guest, while one of the host's own defects stands for any small group that was found with that atom less or more. Guests weren't tried inside the liner or cap. This sort missed its lab check, of activation energies along wires' interfaces. Differences between liners or caps were off by 0.39 eV, or 128% of their measured size. Real liners and caps are often amorphous, and ours are crystals."}], "members": [{"member": "coincidence interface of Pnma NiSi(010) with Ta-terminated WC-type TaN(0001)", "note": "The clean interface already has Si near a site of the crystal's Ni (1.1 Å from the plane). Sites here are named by their atoms in the clean cell. So a guest or vacancy in such an atom's place is really on the other sublattice, and its binding includes that antisite's removal, while the other element in its place restores the crystal's order.", "r²SCAN": -1.28, "PBEsol": -1.21, "RPBE": -1.19}, {"member": "coincidence interface of Pnma NiSi(010) with two sheets of graphene", "r²SCAN+rVV10": -1.58, "rev-vdW-DF2": -1.47, "RPBE+D4": -1.37}]}, {"quantity": "migration barrier in the easiest direction less the perfect crystal's, in eV", "methods_and_checks": [{"for": ["coincidence interface of Pnma NiSi(010) with Ta-terminated WC-type TaN(0001)"], "about": "r²SCAN forms and saddles in the DFT code, from a learned potential's search, with the other methods as single points on those structures, scaled to their own lattices. They're at 0 K, with one defect in a small periodic cell. Each migration barrier counts from the lowest state in its own cell, so an interface that binds the mover can have a higher one than the crystal and still carry more. A migration barrier leaves out the cost of forming the defect. Antisites weren't sought beside a guest, while one of the host's own defects stands for any small group that was found with that atom less or more. Guests weren't tried inside the liner or cap. This sort missed its lab check, of activation energies along wires' interfaces. Differences between liners or caps were off by 0.39 eV, or 128% of their measured size. Real liners and caps are often amorphous, and ours are crystals."}, {"for": ["coincidence interface of Pnma NiSi(010) with two sheets of graphene"], "about": "r²SCAN+rVV10 forms and saddles in the DFT code, from a learned potential's search, with the other methods as single points on those structures, scaled to their own lattices. They're at 0 K, with one defect in a small periodic cell. Each migration barrier counts from the lowest state in its own cell, so an interface that binds the mover can have a higher one than the crystal and still carry more. A migration barrier leaves out the cost of forming the defect. Antisites weren't sought beside a guest, while one of the host's own defects stands for any small group that was found with that atom less or more. Guests weren't tried inside the liner or cap. This sort missed its lab check, of activation energies along wires' interfaces. Differences between liners or caps were off by 0.39 eV, or 128% of their measured size. Real liners and caps are often amorphous, and ours are crystals."}], "members": [{"member": "coincidence interface of Pnma NiSi(010) with Ta-terminated WC-type TaN(0001)", "note": "The clean interface already has Si near a site of the crystal's Ni (1.1 Å from the plane). Sites here are named by their atoms in the clean cell. So a guest or vacancy in such an atom's place is really on the other sublattice, and its binding includes that antisite's removal, while the other element in its place restores the crystal's order.", "r²SCAN": 0.92, "PBEsol": 0.81, "RPBE": 0.83}, {"member": "coincidence interface of Pnma NiSi(010) with two sheets of graphene", "r²SCAN+rVV10": 0.51, "rev-vdW-DF2": 0.49, "RPBE+D4": 0.34}]}, {"quantity": "activation energy of that mover's dilute flux in the easiest direction less the perfect crystal's, in eV (with the segregation energy counted)", "methods_and_checks": [{"for": ["coincidence interface of Pnma NiSi(010) with Ta-terminated WC-type TaN(0001)"], "about": "r²SCAN forms and saddles in the DFT code, from a learned potential's search, with the other methods as single points on those structures, scaled to their own lattices. They're at 0 K, with one defect in a small periodic cell. Each migration barrier counts from the lowest state in its own cell, so an interface that binds the mover can have a higher one than the crystal and still carry more. A migration barrier leaves out the cost of forming the defect. Antisites weren't sought beside a guest, while one of the host's own defects stands for any small group that was found with that atom less or more. Guests weren't tried inside the liner or cap. This sort missed its lab check, of activation energies along wires' interfaces. Differences between liners or caps were off by 0.39 eV, or 128% of their measured size. Real liners and caps are often amorphous, and ours are crystals."}, {"for": ["coincidence interface of Pnma NiSi(010) with two sheets of graphene"], "about": "r²SCAN+rVV10 forms and saddles in the DFT code, from a learned potential's search, with the other methods as single points on those structures, scaled to their own lattices. They're at 0 K, with one defect in a small periodic cell. Each migration barrier counts from the lowest state in its own cell, so an interface that binds the mover can have a higher one than the crystal and still carry more. A migration barrier leaves out the cost of forming the defect. Antisites weren't sought beside a guest, while one of the host's own defects stands for any small group that was found with that atom less or more. Guests weren't tried inside the liner or cap. This sort missed its lab check, of activation energies along wires' interfaces. Differences between liners or caps were off by 0.39 eV, or 128% of their measured size. Real liners and caps are often amorphous, and ours are crystals."}], "members": [{"member": "coincidence interface of Pnma NiSi(010) with Ta-terminated WC-type TaN(0001)", "note": "The clean interface already has Si near a site of the crystal's Ni (1.1 Å from the plane). Sites here are named by their atoms in the clean cell. So a guest or vacancy in such an atom's place is really on the other sublattice, and its binding includes that antisite's removal, while the other element in its place restores the crystal's order.", "r²SCAN": -0.36, "PBEsol": -0.4, "RPBE": -0.37}, {"member": "coincidence interface of Pnma NiSi(010) with two sheets of graphene", "r²SCAN+rVV10": -1.08, "rev-vdW-DF2": -0.98, "RPBE+D4": -1.03}]}]}